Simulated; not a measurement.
{"formula": "Rb4LuSbCl12", "space_group": "P4/mmm", "property": "band gap", "method": {"name": "HSE06, without phonons or spin–orbit coupling, but for the values that name the coupling", "program": "dft", "known_error": "In our tests on 31 oxides and halides of Zn, Cd, Ga, In, Ge, Sn or Sb, HSE06's gap was nearly always narrower than the measured one, by 0.55 eV on average."}, "notes": ["Whether the gap is direct is left open, since the calculated cell is nearly 4 copies of a smaller one, whose bands it folds together.", "The change that spin–orbit coupling makes to the gap is from HSE06 made self-consistent with it."], "values": {"band_gap_eV": 2.3, "gap_type": null, "least_direct_gap_eV": null, "band_gap_with_spin_orbit_eV": 2.3}, "structure": {"cell": {"a": 7.188, "c": 9.896}, "sites": [["Rb", "4i", 0, 0.5, 0.2262], ["Lu", "1a", 0, 0, 0], ["Sb", "1d", 0.5, 0.5, 0.5], ["Cl", "2g", 0, 0, 0.2605], ["Cl", "2h", 0.5, 0.5, 0.2591], ["Cl", "4j", 0.252, 0.252, 0], ["Cl", "4k", 0.2642, 0.2642, 0.5]], "relaxed_in": "r²SCAN+rVV10", "starting_structure": "a guess, made by putting other elements into another crystal's structure, and relaxing or resizing it with learned potentials"}, "ground_state": {"method": "r²SCAN+rVV10", "program": "dft", "energy_above_hull_meV_per_atom": 0, "band_gap_eV": 1.48, "band_gap_with_spin_orbit_eV": 1.48, "magnetic_order": "none"}, "run_times": {"this_property": ["HSE06 single point with band energies (18 atoms, 32 k-points, bands at 1 k-point): 16 s on 32 vCPUs (Intel Xeon).", "HSE06 single point (18 atoms, 8 k-points): 6 s on 16 vCPUs (AMD EPYC).", "HSE06+SOC single point (18 atoms, 8 k-points): 99 s on 16 vCPUs (Intel Xeon).", "Together these used 37 vCPU-minutes."]}}